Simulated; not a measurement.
{"material": "Pnma SnSe(100) on R-3 NaBiO₃(0001)", "family": "junctions of semiconductors and insulators", "design": {"substrate": "NaBiO3", "film": "SnSe", "fit": 1}, "method": "One abrupt interface between two stoichiometric slabs in vacuum, at 0 K, with the film strained to the substrate. Indices are on the axes of each space group's standard setting. Each crystal was relaxed beforehand in r²SCAN+rVV10 in VASP. The learned potential PET-MAD ranked its faces and endings, and with D3 chose the arrangement, and but for magnetic metals and some other magnets set the film's thinning and inner displacements and each slab's far face, which DFT holds as they are. r²SCAN+rVV10 in our DFT code (PAW, 480 eV, dipole correction) relaxed up to 6 Å on each side of the interface, and the same atoms of each slab alone, for up to three pairs of endings. The values are those of the pair with the highest work of separation less the cost of its two cuts, which is the potential's less what the bare slabs gain in DFT. Band edges are those of the unstrained bulk crystals in HSE06, plus any spin–orbit shift from r²SCAN in VASP, lined up by the atoms' potentials in each slab's middle, and followed to the interface along any field there.", "check_against_measurements": {"summary": "The valence offsets were compared with published measurements on 103 pairs, whatever face was measured, and the conduction offsets on 40, many of them derived from measured gaps. They were 0.91 and 0.93 eV off (root mean square). Half of the valence offsets were within 0.38 eV, but 19 missed by over 1 eV, and the worst by 3.9 eV. Sorted afterwards, those with a face that is said to be made neutral by a partly filled plane, or with a warning of a field, did no better than predicting no change, and those with a gap of over 6 eV were about 1.2 eV off. The work and the dipole are unchecked. About a fifth of the library was added after this comparison: most of its magnets, ordered alloys and semimetals, every crystal of over 24 atoms, and those with Pr, Nd or a noble gas.", "properties": {"valence offset": {"bar": "missed, with a mean error in a change of 0.92 eV, against a bar of 0.35 and 1.76 for predicting no change", "least_change_taken_as_resolved": "0.95 eV"}, "conduction offset": {"bar": "missed, with a mean error in a change of 0.70 eV, against a bar of 0.35 and 1.42 for predicting no change", "least_change_taken_as_resolved": "0.95 eV"}}}, "known_limit": "Our DFT code often warns that a k-mesh, which is shifted off Γ, lacks the crystal's symmetry. For 107 bulk crystals with that warning, the HSE06 gaps were within 0.1 eV of VASP's. Its effect on the slabs is untested.", "warnings": ["Nothing tests how far the two crystals would react in time, or whether this interface could be grown. Other faces, endings or oxygen contents can give very different values."], "caution": "Some of these results are doubtful; see the notes after them.", "substrate": {"formula": "NaBiO3", "space_group": "R-3", "lattice_lengths_A": [5.579, 5.579, 15.631], "face": "(0001)", "cells_in_the_ending": 1, "outer_planes_before_relaxing": "Na, O₃ at 1.0 Å, Bi at 2.0 Å, Bi at 2.4 Å", "on_the_relaxed_bare_face": "each element's outermost atom lies at a depth of 0.0 Å for Na, 0.7 Å for O and 1.8 Å for Bi", "hse06_gap_eV": 2.64, "r2scan_rvv10_gap_without_spin_orbit_coupling_eV": 1.68, "spin_orbit_coupling_included": true, "bare_ionisation_energy_eV": 6.86, "bare_electron_affinity_eV": 4.23}, "film": {"formula": "SnSe", "space_group": "Pnma", "lattice_lengths_A": [11.486, 4.112, 4.608], "face": "(100)", "cells_in_the_ending": 1, "outer_planes_before_relaxing": "Sn, Se at 0.3 Å, Se at 2.7 Å", "on_the_relaxed_bare_face": "each element's outermost atom lies at a depth of 0.0 Å for Sn and 0.3 Å for Se", "note": "The lattice lengths are the unstrained crystal's, and the bare levels the strained film's.", "hse06_gap_eV": 0.98, "r2scan_rvv10_gap_without_spin_orbit_coupling_eV": 0.84, "spin_orbit_coupling_included": true, "bare_ionisation_energy_eV": 4.8, "bare_electron_affinity_eV": 3.82}, "fit": "4 cells of SnSe(100) on 3 of NaBiO₃(0001), with [001] along [10-10], in 80.9 Å² and 184 atoms; the film is strained by +4.9% and +1.8% in the plane and −2.1% along its normal", "values": {"valence_offset_eV": 2.76, "conduction_offset_eV": 1.11, "work_of_separation_J_per_m2": 0.38, "shortest_distance_across_A": 2.9, "interface_dipole_eV": 0.7, "alignment": "a broken gap (type III), with the lower conduction edge in NaBiO₃ and the higher valence edge in SnSe"}, "standard_errors": {"valence_offset_eV": 0.2, "conduction_offset_eV": 0.2, "interface_dipole_eV": 0.2}, "definitions": {"valence_offset_eV": "The film's valence edge less the substrate's.", "conduction_offset_eV": "The film's conduction edge less the substrate's.", "work_of_separation_J_per_m2": "The energy to part the interface into two relaxed slabs, with the film still strained.", "shortest_distance_across_A": "The shortest distance between an atom of the substrate and one of the film.", "interface_dipole_eV": "How far joining raises the film's levels against the substrate's, from where a common vacuum level puts them.", "standard_errors": "Rough allowances for tied endings, a field in a slab, charge in r²SCAN's bands or a semimetal's gap on the k-mesh. They aren't statistical, and leave out the method's own error."}, "search": ["the learned potential PET-MAD, with D3's dispersion, relaxed 32 placings, and has a work of separation of 0.44 J/m² for this one", "NaBiO₃ ends, before relaxing and in one cell of its face, in Na, O₃ at 1.0 Å, Bi at 2.0 Å, Bi at 2.4 Å", "SnSe ends, before relaxing and in one cell of its face, in Sn, Se at 0.3 Å, Se at 2.7 Å"], "other_endings": [], "bonding": "shortest distance across 2.90 Å (Se–Na, the film's atom first); contacts within 1.17 times their covalent radii and 0.7 Å of both atoms' shortest: Se–Na 3.7 per nm² at 2.90–3.26 Å, Sn–Na 3.7 per nm² at 3.13–3.41 Å", "structure": {"cell_A": [[0.0, 9.663, 0.0], [-8.369, -4.832, 0.0], [0.0, 0.0, 56.0]], "symbols": "Na O O O Bi Bi O O O Na Na O O O Bi Bi O O O Na Na O O O Bi Bi O O O Na Na O O O Bi Bi O O O Na Na O O O Bi Bi O O O Na Na O O O Bi Bi O O O Na Na O O O Bi Bi O O O Na Na O O O Bi Bi O O O Na Na O O O Bi Bi O O O Na Na O O O Bi Bi O O O Na Na O O O Bi Bi O O O Na Na O O O Bi Bi O O O Na Sn Se Se Sn Sn Se Se Sn Sn Se Se Sn Sn Se Se Sn Sn Se Se Sn Sn Se Se Sn Sn Se Se Sn Sn Se Se Sn Sn Se Se Sn Sn Se Se Sn Sn Se Se Sn Sn Se Se Sn Sn Se Se Sn Sn Se Se Sn Sn Se Se Sn Sn Se Se Sn", "substrate_atoms": 120, "positions_from_the_learned_potential_A": [[-2.79, 4.83, 7.16], [-1.76, 2.98, 7.89], [-4.49, 1.81, 7.89], [-2.11, 0.04, 7.89], [-5.58, 3.22, 8.99], [-2.79, 1.61, 9.16], [-6.58, 1.85, 10.26], [-3.89, 3.04, 10.26], [-6.26, 4.78, 10.26], [-5.58, -0.0, 11.28], [-5.58, 3.22, 12.15], [-4.61, 1.36, 13.14], [-1.66, 0.16, 13.14], [-2.1, 3.31, 13.14], [-2.79, 1.61, 14.15], [-5.58, 0.0, 14.5], [-3.76, 0.25, 15.51], [-1.13, 1.45, 15.51], [-3.48, 3.13, 15.51], [-5.58, 3.22, 16.51], [-2.79, 1.61, 17.36], [-4.61, 4.58, 18.35], [-7.24, 3.38, 18.35], [-4.89, 1.7, 18.35], [-5.58, 0.0, 19.36], [-5.58, 3.22, 19.71], [-3.76, 3.47, 20.72], [-6.71, 4.67, 20.72], [-6.27, 1.52, 20.72], [-2.79, 1.61, 21.66], [-2.79, 4.82, 22.53], [-1.81, 2.98, 23.7], [-4.49, 1.79, 23.61], [-2.04, 0.08, 23.67], [-5.59, 3.24, 24.67], [-2.84, 1.6, 24.92], [-6.62, 1.92, 25.99], [-3.93, 2.99, 26.02], [-6.2, 4.8, 25.98], [-5.63, 0.05, 26.66], [-5.58, -0.0, 7.16], [-4.55, -1.85, 7.89], [-7.28, -3.02, 7.89], [-4.9, 4.87, 7.89], [-8.37, -1.61, 8.99], [-5.58, 6.44, 9.16], [-1.0, 1.85, 10.26], [-6.68, -1.8, 10.26], [-0.68, 4.78, 10.26], [-0.0, 9.66, 11.28], [-0.0, 3.22, 12.15], [-7.4, -3.47, 13.14], [-4.45, 5.0, 13.14], [-4.89, -1.52, 13.14], [-5.58, -3.22, 14.15], [-0.0, 0.0, 14.5], [-6.55, 5.08, 15.51], [-3.92, 6.28, 15.51], [-6.27, -1.7, 15.51], [-8.37, -1.61, 16.51], [-5.58, -3.22, 17.36], [-7.4, -0.25, 18.35], [-1.66, 3.38, 18.35], [-7.68, -3.13, 18.35], [-0.0, 0.0, 19.36], [0.0, 3.22, 19.71], [-6.55, -1.36, 20.72], [-1.13, 4.67, 20.72], [-0.69, 1.52, 20.72], [-5.57, 6.44, 21.64], [-5.6, 0.02, 22.53], [-4.62, -1.83, 23.58], [-7.35, -3.08, 23.67], [-4.88, 4.91, 23.59], [-0.01, 3.25, 24.73], [-5.6, -3.21, 24.86], [-1.11, 1.92, 26.17], [-6.71, -1.82, 26.01], [-0.69, 4.8, 26.0], [-8.35, 4.81, 26.44], [-0.0, 9.66, 7.16], [-7.34, 2.98, 7.89], [-1.7, 6.64, 7.89], [-7.69, 0.04, 7.89], [-2.79, 8.05, 8.99], [-8.37, 1.61, 9.16], [-3.79, 6.68, 10.26], [-1.1, 7.87, 10.26], [-3.47, -0.06, 10.26], [-2.79, 4.83, 11.28], [-2.79, 8.05, 12.15], [-1.82, 6.19, 13.14], [-7.24, 0.16, 13.14], [-7.68, 3.31, 13.14], [0.0, 6.44, 14.15], [-2.79, 4.83, 14.5], [-0.97, 5.08, 15.51], [-6.71, 1.45, 15.51], [-0.69, 7.96, 15.51], [-2.79, 8.05, 16.51], [-0.0, 6.44, 17.36], [-1.82, -0.25, 18.35], [-4.45, -1.45, 18.35], [-2.1, 6.53, 18.35], [-2.79, 4.83, 19.36], [-2.79, -1.61, 19.71], [-0.97, 8.31, 20.72], [-3.92, -0.16, 20.72], [-3.48, 6.35, 20.72], [-0.0, 6.44, 21.65], [-0.01, 0.0, 22.52], [-7.41, 3.02, 23.62], [-1.72, 6.6, 23.62], [-7.67, 0.06, 23.63], [-2.82, -1.61, 24.67], [-0.01, 6.45, 24.88], [-3.87, 6.75, 25.98], [-1.15, 7.8, 26.02], [-3.52, -0.07, 25.95], [-2.87, 4.88, 26.52], [-7.52, 4.14, 48.84], [-1.24, 1.12, 48.54], [-7.52, 3.54, 46.18], [-1.24, 1.73, 45.87], [-7.52, 5.28, 43.17], [-1.26, 3.5, 42.8], [-7.53, -3.75, 40.47], [-1.24, 2.87, 40.1], [-7.52, 4.17, 37.54], [-1.24, 1.13, 37.17], [-7.51, 3.54, 34.84], [-1.25, 1.75, 34.48], [-7.55, 5.24, 31.83], [-1.24, 3.39, 31.51], [-7.5, -3.89, 29.12], [-1.2, 2.69, 28.39], [-3.34, 4.14, 48.84], [-5.43, 5.95, 48.54], [-3.34, 3.54, 46.18], [-5.42, -3.1, 45.87], [-3.34, 5.28, 43.17], [-5.44, -1.34, 42.8], [-3.35, 5.91, 40.47], [-5.43, -1.96, 40.1], [-3.34, 4.17, 37.54], [-5.42, 5.96, 37.17], [-3.33, 3.54, 34.84], [-5.43, -3.08, 34.48], [-3.27, 5.13, 31.93], [-5.43, -1.39, 31.53], [-3.31, 5.8, 29.24], [-5.38, -2.11, 28.89], [-3.34, -0.7, 48.84], [-5.43, 1.12, 48.54], [-3.34, -1.29, 46.18], [-5.42, 1.73, 45.87], [-3.34, 0.45, 43.17], [-5.44, 3.5, 42.8], [-3.35, 1.08, 40.47], [-5.43, 2.87, 40.1], [-3.34, -0.66, 37.54], [-5.42, 1.13, 37.17], [-3.33, -1.29, 34.84], [-5.43, 1.75, 34.48], [-3.35, 0.5, 31.69], [-5.44, 3.43, 31.54], [-3.38, 0.99, 29.02], [-5.46, 2.91, 28.78], [-7.52, -0.7, 48.84], [-1.24, 5.95, 48.54], [-7.52, -1.29, 46.18], [-1.24, 6.56, 45.87], [-7.52, 0.45, 43.17], [-1.26, 8.33, 42.8], [-7.53, 1.08, 40.47], [-1.24, 7.7, 40.1], [-7.52, -0.66, 37.54], [-1.24, 5.96, 37.17], [-7.51, -1.29, 34.84], [-1.25, 6.59, 34.48], [-7.58, 0.38, 31.77], [-1.27, 8.29, 31.58], [-7.53, 1.02, 29.11], [-1.28, 7.66, 28.86]], "relaxed_positions_A": [[-2.79, 4.83, 7.16], [-1.76, 2.98, 7.89], [-4.49, 1.81, 7.89], [-2.11, 0.04, 7.89], [-5.58, 3.22, 8.99], [-2.79, 1.61, 9.16], [-6.58, 1.85, 10.26], [-3.89, 3.04, 10.26], [-6.26, 4.78, 10.26], [-5.58, -0.0, 11.28], [-5.58, 3.22, 12.15], [-4.61, 1.36, 13.14], [-1.66, 0.16, 13.14], [-2.1, 3.31, 13.14], [-2.79, 1.61, 14.15], [-5.58, 0.0, 14.5], [-3.76, 0.25, 15.51], [-1.13, 1.45, 15.51], [-3.48, 3.13, 15.51], [-5.58, 3.22, 16.51], [-2.79, 1.61, 17.36], [-4.61, 4.58, 18.35], [-7.24, 3.38, 18.35], [-4.89, 1.7, 18.35], [-5.58, 0.0, 19.36], [-5.58, 3.22, 19.71], [-3.76, 3.47, 20.72], [-6.71, 4.67, 20.72], [-6.27, 1.52, 20.72], [-2.79, 1.61, 21.7], [-2.79, 4.83, 22.57], [-1.81, 2.99, 23.63], [-4.49, 1.8, 23.59], [-2.09, 0.07, 23.6], [-5.59, 3.24, 24.66], [-2.82, 1.6, 24.89], [-6.62, 1.91, 25.97], [-3.93, 2.99, 25.99], [-6.23, 4.8, 25.95], [-5.63, 0.05, 26.7], [-5.58, -0.0, 7.16], [-4.55, -1.85, 7.89], [-7.28, -3.02, 7.89], [-4.9, 4.87, 7.89], [-8.37, -1.61, 8.99], [-5.58, 6.44, 9.16], [-1.0, 1.85, 10.26], [-6.68, -1.8, 10.26], [-0.68, 4.78, 10.26], [-0.0, 9.66, 11.28], [0.0, 3.22, 12.15], [-7.4, -3.47, 13.14], [-4.45, 5.0, 13.14], [-4.89, -1.52, 13.14], [-5.58, -3.22, 14.15], [0.0, 0.0, 14.5], [-6.55, 5.08, 15.51], [-3.92, 6.28, 15.51], [-6.27, -1.7, 15.51], [-8.37, -1.61, 16.51], [-5.58, -3.22, 17.36], [-7.4, -0.25, 18.35], [-1.66, 3.38, 18.35], [-7.68, -3.13, 18.35], [0.0, 0.0, 19.36], [0.0, 3.22, 19.71], [-6.55, -1.36, 20.72], [-1.13, 4.67, 20.72], [-0.69, 1.52, 20.72], [-5.58, 6.44, 21.68], [-5.59, 0.01, 22.57], [-4.6, -1.85, 23.56], [-7.31, -3.05, 23.61], [-4.89, 4.9, 23.58], [-0.02, 3.23, 24.71], [-5.6, -3.21, 24.85], [-1.07, 1.88, 26.03], [-6.7, -1.81, 25.97], [-0.7, 4.8, 25.96], [-8.35, 4.83, 26.61], [-0.0, 9.66, 7.16], [-7.34, 2.98, 7.89], [-1.7, 6.64, 7.89], [-7.69, 0.04, 7.89], [-2.79, 8.05, 8.99], [-8.37, 1.61, 9.16], [-3.79, 6.68, 10.26], [-1.1, 7.87, 10.26], [-3.47, -0.06, 10.26], [-2.79, 4.83, 11.28], [-2.79, 8.05, 12.15], [-1.82, 6.19, 13.14], [-7.24, 0.16, 13.14], [-7.68, 3.31, 13.14], [0.0, 6.44, 14.15], [-2.79, 4.83, 14.5], [-0.97, 5.08, 15.51], [-6.71, 1.45, 15.51], [-0.69, 7.96, 15.51], [-2.79, 8.05, 16.51], [0.0, 6.44, 17.36], [-1.82, -0.25, 18.35], [-4.45, -1.45, 18.35], [-2.1, 6.53, 18.35], [-2.79, 4.83, 19.36], [-2.79, -1.61, 19.71], [-0.97, 8.31, 20.72], [-3.92, -0.16, 20.72], [-3.48, 6.35, 20.72], [-0.0, 6.44, 21.69], [-0.01, 0.0, 22.56], [-7.39, 2.99, 23.59], [-1.71, 6.62, 23.58], [-7.68, 0.05, 23.61], [-2.81, -1.61, 24.66], [-0.01, 6.45, 24.87], [-3.84, 6.71, 25.94], [-1.13, 7.83, 25.97], [-3.52, -0.06, 25.92], [-2.84, 4.84, 26.62], [-7.54, 4.06, 48.85], [-1.26, 1.04, 48.55], [-7.53, 3.46, 46.19], [-1.25, 1.65, 45.88], [-7.54, 5.21, 43.18], [-1.27, 3.42, 42.81], [-7.54, -3.83, 40.48], [-1.25, 2.79, 40.11], [-7.53, 4.09, 37.55], [-1.25, 1.05, 37.19], [-7.53, 3.46, 34.85], [-1.26, 1.68, 34.49], [-7.54, 5.19, 31.96], [-1.22, 3.38, 31.57], [-7.53, -3.84, 29.25], [-1.22, 2.82, 28.83], [-3.35, 4.06, 48.85], [-5.44, 5.87, 48.55], [-3.35, 3.46, 46.19], [-5.44, -3.18, 45.88], [-3.35, 5.21, 43.18], [-5.45, -1.41, 42.81], [-3.36, 5.83, 40.48], [-5.44, -2.04, 40.11], [-3.35, 4.09, 37.55], [-5.44, 5.88, 37.19], [-3.34, 3.46, 34.85], [-5.44, -3.16, 34.49], [-3.32, 5.12, 32.01], [-5.43, -1.4, 31.58], [-3.32, 5.8, 29.31], [-5.4, -2.11, 28.95], [-3.35, -0.77, 48.85], [-5.44, 1.04, 48.55], [-3.35, -1.37, 46.19], [-5.44, 1.65, 45.88], [-3.35, 0.37, 43.18], [-5.45, 3.42, 42.81], [-3.36, 1.0, 40.48], [-5.44, 2.79, 40.11], [-3.35, -0.74, 37.55], [-5.44, 1.05, 37.19], [-3.34, -1.37, 34.85], [-5.44, 1.68, 34.49], [-3.36, 0.45, 31.81], [-5.45, 3.39, 31.59], [-3.36, 1.04, 29.13], [-5.45, 2.91, 28.86], [-7.54, -0.77, 48.85], [-1.26, 5.87, 48.55], [-7.53, -1.37, 46.19], [-1.25, 6.48, 45.88], [-7.54, 0.37, 43.18], [-1.27, 8.25, 42.81], [-7.54, 1.0, 40.48], [-1.25, 7.62, 40.11], [-7.53, -0.74, 37.55], [-1.25, 5.88, 37.19], [-7.53, -1.37, 34.85], [-1.26, 6.51, 34.49], [-7.52, 0.4, 31.84], [-1.28, 8.26, 31.63], [-7.52, 1.03, 29.16], [-1.28, 7.66, 28.95]], "largest_force_eV_per_A": 0.025}, "notes_on_the_results": {"warnings": ["In r²SCAN's narrower gaps the two crystals' bands overlap, so charge that passes between them may make the offsets too small."]}, "run_times": ["structure search with the learned potential PET-MAD and D3 (184 atoms): 452 s on 16 vCPUs (AMD EPYC).", "r²SCAN+rVV10 potentials and edges of a bulk crystal in our DFT code, 2 runs (8 to 10 atoms): 9 to 18 s each on 16 vCPUs (AMD EPYC).", "HSE06 band edges of a bulk crystal in our DFT code, 2 runs (8 to 10 atoms): 9 to 15 s each on 16 vCPUs (AMD EPYC).", "r²SCAN+rVV10 relaxation of a slab in our DFT code, 3 runs (64 to 184 atoms): 162 to 401 s each on 16 vCPUs (AMD EPYC, Intel Xeon).", "r²SCAN+rVV10 single point of a slab in our DFT code (184 atoms): 298 s on 60 vCPUs (Intel Xeon).", "r²SCAN+rVV10 single point of a slab in our DFT code, 2 runs (64 to 120 atoms): 238 to 359 s each on 16 vCPUs (Intel Xeon)."]}